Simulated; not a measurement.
{"material": "I-42d CuAlTe₂(110) on C2/c SrSiO₃(100)", "family": "junctions of semiconductors and insulators", "design": {"substrate": "SrSiO3", "film": "CuAlTe2", "fit": 1}, "method": "One abrupt interface between two stoichiometric slabs in vacuum, at 0 K, with the film strained to the substrate. Indices are on the axes of each space group's standard setting. Each crystal was relaxed beforehand in r²SCAN+rVV10 in VASP. The learned potential PET-MAD ranked its faces and endings, and with D3 chose the arrangement, and but for magnetic metals and some other magnets set the film's thinning and inner displacements and each slab's far face, which DFT holds as they are. r²SCAN+rVV10 in our DFT code (PAW, 480 eV, dipole correction) relaxed up to 6 Å on each side of the interface, and the same atoms of each slab alone, for up to three pairs of endings. The values are those of the pair with the highest work of separation less the cost of its two cuts, which is the potential's less what the bare slabs gain in DFT. Band edges are those of the unstrained bulk crystals in HSE06, plus any spin–orbit shift from r²SCAN in VASP, lined up by the atoms' potentials in each slab's middle, and followed to the interface along any field there.", "check_against_measurements": {"summary": "The valence offsets were compared with published measurements on 103 pairs, whatever face was measured, and the conduction offsets on 40, many of them derived from measured gaps. They were 0.91 and 0.93 eV off (root mean square). Half of the valence offsets were within 0.38 eV, but 19 missed by over 1 eV, and the worst by 3.9 eV. Sorted afterwards, those with a face that is said to be made neutral by a partly filled plane, or with a warning of a field, did no better than predicting no change, and those with a gap of over 6 eV were about 1.2 eV off. The work and the dipole are unchecked. About a fifth of the library was added after this comparison: most of its magnets, ordered alloys and semimetals, every crystal of over 24 atoms, and those with Pr, Nd or a noble gas.", "properties": {"valence offset": {"bar": "missed, with a mean error in a change of 0.92 eV, against a bar of 0.35 and 1.76 for predicting no change", "least_change_taken_as_resolved": "0.95 eV"}, "conduction offset": {"bar": "missed, with a mean error in a change of 0.70 eV, against a bar of 0.35 and 1.42 for predicting no change", "least_change_taken_as_resolved": "0.95 eV"}}}, "known_limit": "Our DFT code often warns that a k-mesh, which is shifted off Γ, lacks the crystal's symmetry. For 107 bulk crystals with that warning, the HSE06 gaps were within 0.1 eV of VASP's. Its effect on the slabs is untested.", "warnings": ["Only those faces of SrSiO₃ that have small cells were tried, so it may have one of lower energy.", "Nothing tests how far the two crystals would react in time, or whether this interface could be grown. Other faces, endings or oxygen contents can give very different values."], "caution": "Some of these results are doubtful; see the notes after them.", "substrate": {"formula": "SrSiO3", "space_group": "C2/c", "lattice_lengths_A": [12.29, 7.119, 10.878], "face": "(100)", "cells_in_the_ending": 1, "outer_planes_before_relaxing": "Sr, O₂ at 0.3 Å, Si₂O₄ at 1.5 Å, Sr₂ at 1.9 Å (the cut goes through a plane of Sr₂, and leaves it partly filled, with Sr)", "on_the_relaxed_bare_face": "each element's outermost atom lies at a depth of 0.0 Å for Sr, 0.2 Å for O and 1.2 Å for Si", "hse06_gap_eV": 6.46, "r2scan_rvv10_gap_without_spin_orbit_coupling_eV": 5.24, "spin_orbit_coupling_included": true, "bare_ionisation_energy_eV": 6.62, "bare_electron_affinity_eV": 0.16}, "film": {"formula": "CuAlTe2", "space_group": "I-42d", "lattice_lengths_A": [6.017, 6.017, 11.96], "face": "(110)", "cells_in_the_ending": 1, "outer_planes_before_relaxing": "CuAlTe₂, CuAlTe₂ at 2.2 Å", "on_the_relaxed_bare_face": "each element's outermost atom lies at a depth of 0.0 Å for Te, 1.0 Å for Al and 1.0 Å for Cu", "note": "The lattice lengths are the unstrained crystal's, and the bare levels the strained film's.", "hse06_gap_eV": 2.11, "r2scan_rvv10_gap_without_spin_orbit_coupling_eV": 1.69, "spin_orbit_coupling_included": true, "bare_ionisation_energy_eV": 5.28, "bare_electron_affinity_eV": 3.16}, "fit": "3 cells of CuAlTe₂(110) on 2 of SrSiO₃(100), with [1-11] along [010], in 154.9 Å² and 348 atoms; the film is strained by +4.6% and −3.0% in the plane and −0.2% along its normal", "values": {"valence_offset_eV": 3.35, "conduction_offset_eV": -1.0, "work_of_separation_J_per_m2": 0.84, "shortest_distance_across_A": 1.75, "interface_dipole_eV": 2.0, "alignment": "straddling (type I), with the lower conduction edge in CuAlTe₂ and the higher valence edge in CuAlTe₂"}, "standard_errors": {}, "definitions": {"valence_offset_eV": "The film's valence edge less the substrate's.", "conduction_offset_eV": "The film's conduction edge less the substrate's.", "work_of_separation_J_per_m2": "The energy to part the interface into two relaxed slabs, with the film still strained.", "shortest_distance_across_A": "The shortest distance between an atom of the substrate and one of the film.", "interface_dipole_eV": "How far joining raises the film's levels against the substrate's, from where a common vacuum level puts them."}, "search": ["the learned potential PET-MAD, with D3's dispersion, relaxed 32 placings, and has a work of separation of 0.91 J/m² for this one", "SrSiO₃ ends, before relaxing and in one cell of its face, in Sr, O₂ at 0.3 Å, Si₂O₄ at 1.5 Å, Sr₂ at 1.9 Å (the cut goes through a plane of Sr₂, and leaves it partly filled, with Sr)", "CuAlTe₂ ends, before relaxing and in one cell of its face, in CuAlTe₂, CuAlTe₂ at 2.2 Å"], "other_endings": [], "bonding": "shortest distance across 1.75 Å (Al–O, the film's atom first); contacts within 1.17 times their covalent radii and 0.7 Å of both atoms' shortest: Al–O 1.3 per nm² at 1.75–1.76 Å, Cu–O 1.3 per nm² at 2.03–2.05 Å, Te–Sr 4.5 per nm² at 3.24–3.75 Å, Cu–Sr 0.6 per nm² at 3.73 Å", "structure": {"cell_A": [[7.119, 0.0, 0.0], [0.0, 21.755, 0.0], [0.0, 0.0, 56.0]], "symbols": "Sr O O O O Si Si O O Sr Sr O O Si Si O O O O Sr Sr O O Si Si O O O O Sr Sr O O O O Si Si O O Sr Sr O O Si Si O O O O Sr Sr O O Si Si O O O O Sr Sr O O O O Si Si O O Sr Sr O O Si Si O O O O Sr Sr O O Si Si O O O O Sr Sr O O O O Si Si O O Sr Sr O O Si Si O O O O Sr Sr O O Si Si O O O O Sr Sr O O O O Si Si O O Sr Sr O O Si Si O O O O Sr Sr O O Si Si O O O O Sr Sr O O O O Si Si O O Sr Sr O O Si Si O O O O Sr Sr O O Si Si O O O O Sr Sr O O O O Si Si O O Sr Sr O O Si Si O O O O Sr Sr O O Si Si O O O O Sr Sr O O O O Si Si O O Sr Sr O O Si Si O O O O Sr Sr O O Si Si O O O O Sr Te Cu Al Te Te Cu Al Te Te Cu Al Te Te Cu Al Te Te Cu Al Te Te Cu Al Te Te Cu Al Te Te Cu Al Te Te Cu Al Te Te Cu Al Te Te Cu Al Te Te Cu Al Te Te Cu Al Te Te Cu Al Te Te Cu Al Te Te Cu Al Te Te Cu Al Te Te Cu Al Te Te Cu Al Te Te Cu Al Te Te Cu Al Te Te Cu Al Te Te Cu Al Te Te Cu Al Te Te Cu Al Te Te Cu Al Te Te Cu Al Te", "substrate_atoms": 240, "positions_from_the_learned_potential_A": [[5.67, 2.99, 7.28], [6.21, 7.16, 7.45], [0.71, 1.95, 7.49], [6.59, 4.63, 8.54], [0.66, 10.13, 8.57], [6.88, 6.24, 8.52], [0.36, 0.79, 8.55], [5.78, 0.9, 8.64], [1.41, 6.3, 8.71], [5.41, 8.99, 8.92], [1.81, 3.71, 9.17], [4.06, 2.7, 9.2], [3.29, 8.09, 9.6], [4.76, 1.4, 9.87], [2.42, 6.82, 9.94], [0.95, 1.41, 10.0], [6.26, 6.76, 10.0], [3.09, 5.46, 10.48], [4.01, 0.14, 10.43], [1.89, 9.87, 10.84], [5.31, 4.57, 10.99], [1.4, 7.3, 11.19], [5.73, 1.96, 11.1], [0.26, 1.99, 11.4], [6.87, 7.41, 11.4], [0.65, 3.54, 11.44], [6.49, 8.96, 11.4], [0.56, 0.95, 12.55], [6.49, 6.38, 12.55], [1.78, 5.24, 12.82], [5.34, 10.68, 12.82], [2.88, 9.55, 13.12], [4.24, 4.11, 13.12], [2.9, 6.93, 14.22], [4.22, 1.49, 14.22], [3.26, 8.49, 14.25], [3.86, 3.05, 14.25], [2.21, 3.15, 14.45], [4.91, 8.59, 14.45], [1.72, 0.53, 14.68], [5.4, 5.97, 14.68], [0.46, 4.96, 15.13], [6.66, 10.4, 15.13], [1.19, 3.65, 15.67], [5.93, 9.09, 15.67], [4.5, 3.65, 15.67], [2.62, 9.09, 15.67], [6.66, 7.78, 16.21], [0.46, 2.35, 16.21], [5.4, 1.33, 16.66], [1.72, 6.77, 16.66], [4.91, 9.59, 16.9], [2.21, 4.15, 16.9], [3.86, 4.25, 17.1], [3.26, 9.69, 17.1], [4.22, 5.81, 17.13], [2.9, 0.37, 17.13], [4.24, 3.19, 18.22], [2.88, 8.63, 18.22], [5.34, 7.5, 18.53], [1.78, 2.06, 18.53], [6.44, 0.93, 18.84], [0.68, 6.36, 18.84], [6.46, 9.19, 19.94], [0.66, 3.75, 19.94], [6.82, 10.74, 19.97], [0.3, 5.3, 19.97], [5.77, 5.4, 20.17], [1.35, 10.84, 20.17], [5.28, 2.79, 20.4], [1.84, 8.22, 20.4], [4.02, 7.21, 20.85], [3.1, 1.77, 20.85], [4.75, 5.9, 21.39], [2.37, 0.47, 21.39], [0.94, 5.9, 21.39], [6.18, 0.47, 21.39], [3.1, 10.04, 21.93], [4.02, 4.6, 21.93], [1.84, 3.59, 22.38], [5.28, 9.02, 22.38], [1.35, 0.97, 22.62], [5.77, 6.41, 22.62], [0.3, 6.51, 22.81], [6.82, 1.07, 22.81], [0.66, 8.06, 22.84], [6.46, 2.62, 22.84], [0.68, 5.45, 23.94], [6.44, 0.01, 23.94], [1.78, 9.75, 24.25], [5.34, 4.31, 24.25], [2.88, 3.21, 24.63], [4.21, 8.77, 24.65], [2.84, 0.6, 25.72], [4.33, 6.11, 25.5], [3.25, 2.14, 25.76], [3.9, 7.63, 25.71], [2.25, 7.66, 25.97], [4.9, 2.23, 25.94], [1.74, 5.04, 26.01], [5.48, 10.56, 26.22], [0.53, 9.41, 26.86], [6.65, 4.04, 26.6], [1.31, 8.08, 27.28], [5.95, 2.7, 27.17], [4.59, 8.07, 27.18], [2.63, 2.72, 27.22], [6.81, 1.44, 27.53], [0.57, 6.74, 27.77], [5.5, 5.83, 27.83], [1.78, 0.41, 28.07], [4.91, 3.22, 28.39], [2.35, 8.4, 28.54], [3.95, 8.83, 28.53], [3.32, 3.61, 28.43], [4.08, 10.37, 28.3], [3.18, 5.18, 28.04], [4.6, 8.05, 29.8], [2.47, 3.43, 29.77], [1.79, 5.93, 29.83], [5.67, 13.87, 7.28], [6.21, 18.03, 7.45], [0.71, 12.82, 7.49], [6.59, 15.51, 8.54], [0.66, 21.01, 8.57], [6.88, 17.12, 8.52], [0.36, 11.67, 8.55], [5.78, 11.77, 8.64], [1.41, 17.18, 8.71], [5.41, 19.87, 8.92], [1.81, 14.59, 9.17], [4.06, 13.58, 9.2], [3.29, 18.96, 9.6], [4.76, 12.28, 9.87], [2.42, 17.7, 9.94], [0.95, 12.29, 10.0], [6.26, 17.64, 10.0], [3.09, 16.34, 10.48], [4.01, 11.01, 10.43], [1.89, 20.75, 10.84], [5.31, 15.45, 10.99], [1.4, 18.17, 11.19], [5.73, 12.83, 11.1], [0.26, 12.87, 11.4], [6.87, 18.29, 11.4], [0.65, 14.42, 11.44], [6.49, 19.84, 11.4], [0.56, 11.83, 12.55], [6.49, 17.26, 12.55], [1.78, 16.12, 12.82], [5.34, 21.56, 12.82], [2.88, 20.43, 13.12], [4.24, 14.99, 13.12], [2.9, 17.81, 14.22], [4.22, 12.37, 14.22], [3.26, 19.37, 14.25], [3.86, 13.93, 14.25], [2.21, 14.03, 14.45], [4.91, 19.47, 14.45], [1.72, 11.41, 14.68], [5.4, 16.85, 14.68], [0.46, 15.84, 15.13], [6.66, 21.27, 15.13], [1.19, 14.53, 15.67], [5.93, 19.97, 15.67], [4.5, 14.53, 15.67], [2.62, 19.97, 15.67], [6.66, 18.66, 16.21], [0.46, 13.22, 16.21], [5.4, 12.21, 16.66], [1.72, 17.65, 16.66], [4.91, 20.47, 16.9], [2.21, 15.03, 16.9], [3.86, 15.13, 17.1], [3.26, 20.57, 17.1], [4.22, 16.69, 17.13], [2.9, 11.25, 17.13], [4.24, 14.07, 18.22], [2.88, 19.51, 18.22], [5.34, 18.38, 18.53], [1.78, 12.94, 18.53], [6.44, 11.8, 18.84], [0.68, 17.24, 18.84], [6.46, 20.06, 19.94], [0.66, 14.62, 19.94], [6.82, 21.62, 19.97], [0.3, 16.18, 19.97], [5.77, 16.28, 20.17], [1.35, 21.72, 20.17], [5.28, 13.66, 20.4], [1.84, 19.1, 20.4], [4.02, 18.09, 20.85], [3.1, 12.65, 20.85], [4.75, 16.78, 21.39], [2.37, 11.34, 21.39], [0.94, 16.78, 21.39], [6.18, 11.34, 21.39], [3.1, 20.92, 21.93], [4.02, 15.48, 21.93], [1.84, 14.46, 22.38], [5.28, 19.9, 22.38], [1.35, 11.84, 22.62], [5.77, 17.28, 22.62], [0.3, 17.39, 22.81], [6.82, 11.95, 22.81], [0.66, 18.94, 22.84], [6.46, 13.5, 22.84], [0.68, 16.32, 23.94], [6.44, 10.88, 23.94], [1.78, 20.63, 24.25], [5.34, 15.19, 24.25], [2.84, 14.13, 24.7], [4.2, 19.64, 24.57], [2.74, 11.54, 25.75], [4.38, 17.01, 25.5], [3.19, 13.06, 25.83], [3.92, 18.52, 25.65], [2.26, 18.53, 25.92], [4.84, 13.12, 26.01], [1.69, 15.97, 26.03], [5.47, 21.43, 26.2], [0.52, 20.31, 26.67], [6.62, 14.94, 26.62], [1.3, 19.03, 27.18], [5.91, 13.62, 27.21], [4.58, 19.05, 27.1], [2.59, 13.63, 27.33], [6.76, 12.35, 27.59], [0.62, 17.71, 27.78], [5.53, 16.84, 27.87], [1.72, 11.28, 28.11], [4.9, 14.17, 28.44], [2.31, 19.52, 28.4], [3.97, 19.71, 28.51], [3.32, 14.61, 28.44], [4.23, 21.26, 28.46], [3.19, 16.14, 27.99], [4.37, 18.62, 29.63], [2.58, 14.6, 29.88], [2.17, 17.34, 29.85], [5.55, 4.86, 48.4], [3.41, 3.57, 47.75], [6.04, 7.3, 47.54], [0.8, 8.51, 48.72], [1.86, 4.89, 46.24], [1.49, 7.54, 46.45], [6.59, 3.8, 46.27], [4.08, 8.39, 46.22], [0.63, 8.47, 44.17], [5.37, 7.45, 44.19], [3.03, 3.9, 44.12], [5.47, 4.84, 44.09], [4.27, 8.47, 42.05], [6.58, 3.83, 42.01], [1.84, 7.5, 42.03], [1.84, 4.82, 41.97], [5.4, 4.82, 39.93], [3.02, 3.83, 39.9], [5.4, 7.5, 39.88], [0.71, 8.47, 39.85], [1.9, 4.84, 37.8], [1.83, 7.46, 37.76], [6.59, 3.87, 37.78], [4.21, 8.45, 37.73], [0.62, 8.46, 35.74], [5.37, 7.47, 35.64], [3.02, 3.86, 35.62], [5.43, 4.88, 35.64], [4.21, 8.45, 33.59], [6.51, 4.17, 33.42], [1.79, 7.53, 33.59], [1.87, 4.83, 33.43], [5.53, 5.03, 31.22], [1.17, 11.07, 32.12], [5.3, 7.61, 31.34], [0.62, 8.6, 31.51], [0.81, 19.36, 48.4], [5.78, 18.07, 47.75], [1.3, 0.05, 47.54], [3.17, 1.26, 48.72], [4.24, 19.39, 46.24], [3.86, 0.28, 46.45], [1.85, 18.3, 46.27], [6.45, 1.14, 46.22], [3.0, 1.22, 44.17], [0.63, 0.19, 44.19], [5.41, 18.41, 44.12], [0.72, 19.34, 44.09], [6.64, 1.22, 42.05], [1.83, 18.34, 42.01], [4.22, 0.25, 42.03], [4.21, 19.33, 41.97], [0.65, 19.33, 39.93], [5.39, 18.34, 39.9], [0.66, 0.25, 39.88], [3.08, 1.22, 39.85], [4.27, 19.35, 37.8], [4.21, 0.21, 37.76], [1.84, 18.38, 37.78], [6.58, 1.2, 37.73], [2.97, 1.19, 35.74], [0.61, 0.19, 35.43], [5.38, 18.33, 35.65], [0.69, 19.31, 35.59], [6.43, 1.52, 33.65], [1.71, 18.32, 33.36], [4.21, 0.14, 33.65], [4.13, 19.25, 33.56], [0.4, 19.51, 31.48], [3.3, 3.67, 31.61], [0.99, 21.69, 32.58], [3.05, 1.03, 31.54], [3.18, 12.11, 48.4], [1.04, 10.82, 47.75], [3.67, 14.55, 47.54], [5.55, 15.76, 48.72], [6.61, 12.14, 46.24], [6.23, 14.79, 46.45], [4.22, 11.05, 46.27], [1.7, 15.65, 46.22], [5.38, 15.73, 44.17], [3.0, 14.7, 44.19], [0.66, 11.16, 44.12], [3.09, 12.09, 44.09], [1.9, 15.72, 42.05], [4.21, 11.09, 42.01], [6.59, 14.75, 42.03], [6.58, 12.08, 41.97], [3.02, 12.07, 39.93], [0.65, 11.09, 39.9], [3.03, 14.75, 39.88], [5.46, 15.72, 39.85], [6.64, 12.1, 37.8], [6.58, 14.71, 37.76], [4.22, 11.13, 37.78], [1.84, 15.7, 37.73], [5.42, 15.68, 35.69], [3.02, 14.76, 35.61], [0.65, 11.14, 35.63], [3.06, 12.14, 35.65], [1.98, 15.67, 33.4], [4.1, 11.03, 33.59], [6.65, 14.78, 33.53], [6.51, 12.1, 33.55], [3.4, 11.72, 31.27], [5.22, 18.35, 31.42], [3.26, 14.25, 31.47], [5.5, 15.73, 31.41]], "relaxed_positions_A": [[5.67, 2.99, 7.28], [6.21, 7.16, 7.45], [0.71, 1.95, 7.49], [6.59, 4.63, 8.54], [0.66, 10.13, 8.57], [6.88, 6.24, 8.52], [0.36, 0.79, 8.55], [5.78, 0.9, 8.64], [1.41, 6.3, 8.71], [5.41, 8.99, 8.92], [1.81, 3.71, 9.17], [4.06, 2.7, 9.2], [3.29, 8.09, 9.6], [4.76, 1.4, 9.87], [2.42, 6.82, 9.94], [0.95, 1.41, 10.0], [6.26, 6.76, 10.0], [3.09, 5.46, 10.48], [4.01, 0.14, 10.43], [1.89, 9.87, 10.84], [5.31, 4.57, 10.99], [1.4, 7.3, 11.19], [5.73, 1.96, 11.1], [0.26, 1.99, 11.4], [6.87, 7.41, 11.4], [0.65, 3.54, 11.44], [6.49, 8.96, 11.4], [0.56, 0.95, 12.55], [6.49, 6.38, 12.55], [1.78, 5.24, 12.82], [5.34, 10.68, 12.82], [2.88, 9.55, 13.12], [4.24, 4.11, 13.12], [2.9, 6.93, 14.22], [4.22, 1.49, 14.22], [3.26, 8.49, 14.25], [3.86, 3.05, 14.25], [2.21, 3.15, 14.45], [4.91, 8.59, 14.45], [1.72, 0.53, 14.68], [5.4, 5.97, 14.68], [0.46, 4.96, 15.13], [6.66, 10.4, 15.13], [1.19, 3.65, 15.67], [5.93, 9.09, 15.67], [4.5, 3.65, 15.67], [2.62, 9.09, 15.67], [6.66, 7.78, 16.21], [0.46, 2.35, 16.21], [5.4, 1.33, 16.66], [1.72, 6.77, 16.66], [4.91, 9.59, 16.9], [2.21, 4.15, 16.9], [3.86, 4.25, 17.1], [3.26, 9.69, 17.1], [4.22, 5.81, 17.13], [2.9, 0.37, 17.13], [4.24, 3.19, 18.22], [2.88, 8.63, 18.22], [5.34, 7.5, 18.53], [1.78, 2.06, 18.53], [6.44, 0.93, 18.84], [0.68, 6.36, 18.84], [6.46, 9.19, 19.94], [0.66, 3.75, 19.94], [6.82, 10.74, 19.97], [0.3, 5.3, 19.97], [5.77, 5.4, 20.17], [1.35, 10.84, 20.17], [5.28, 2.79, 20.4], [1.84, 8.22, 20.4], [4.02, 7.21, 20.85], [3.1, 1.77, 20.85], [4.75, 5.9, 21.39], [2.37, 0.47, 21.39], [0.94, 5.9, 21.39], [6.18, 0.47, 21.39], [3.1, 10.04, 21.93], [4.02, 4.6, 21.93], [1.84, 3.59, 22.38], [5.28, 9.02, 22.38], [1.35, 0.97, 22.62], [5.77, 6.41, 22.62], [0.3, 6.51, 22.81], [6.82, 1.07, 22.81], [0.66, 8.06, 22.84], [6.46, 2.62, 22.84], [0.68, 5.45, 23.94], [6.44, 0.01, 23.94], [1.78, 9.75, 24.25], [5.34, 4.31, 24.25], [2.87, 3.2, 24.61], [4.21, 8.76, 24.62], [2.84, 0.6, 25.7], [4.32, 6.1, 25.49], [3.24, 2.14, 25.74], [3.9, 7.62, 25.69], [2.25, 7.66, 25.95], [4.89, 2.23, 25.92], [1.73, 5.03, 26.01], [5.47, 10.56, 26.21], [0.52, 9.4, 26.83], [6.63, 4.04, 26.58], [1.3, 8.07, 27.26], [5.94, 2.7, 27.15], [4.58, 8.08, 27.16], [2.62, 2.72, 27.19], [6.81, 1.44, 27.49], [0.57, 6.73, 27.73], [5.49, 5.83, 27.84], [1.76, 0.4, 28.05], [4.9, 3.2, 28.36], [2.35, 8.4, 28.51], [3.95, 8.82, 28.52], [3.31, 3.6, 28.43], [4.09, 10.36, 28.3], [3.17, 5.17, 28.04], [4.6, 8.02, 29.77], [2.44, 3.41, 29.75], [1.76, 5.9, 29.84], [5.67, 13.87, 7.28], [6.21, 18.03, 7.45], [0.71, 12.82, 7.49], [6.59, 15.51, 8.54], [0.66, 21.01, 8.57], [6.88, 17.12, 8.52], [0.36, 11.67, 8.55], [5.78, 11.77, 8.64], [1.41, 17.18, 8.71], [5.41, 19.87, 8.92], [1.81, 14.59, 9.17], [4.06, 13.58, 9.2], [3.29, 18.96, 9.6], [4.76, 12.28, 9.87], [2.42, 17.7, 9.94], [0.95, 12.29, 10.0], [6.26, 17.64, 10.0], [3.09, 16.34, 10.48], [4.01, 11.01, 10.43], [1.89, 20.75, 10.84], [5.31, 15.45, 10.99], [1.4, 18.17, 11.19], [5.73, 12.83, 11.1], [0.26, 12.87, 11.4], [6.87, 18.29, 11.4], [0.65, 14.42, 11.44], [6.49, 19.84, 11.4], [0.56, 11.83, 12.55], [6.49, 17.26, 12.55], [1.78, 16.12, 12.82], [5.34, 21.56, 12.82], [2.88, 20.43, 13.12], [4.24, 14.99, 13.12], [2.9, 17.81, 14.22], [4.22, 12.37, 14.22], [3.26, 19.37, 14.25], [3.86, 13.93, 14.25], [2.21, 14.03, 14.45], [4.91, 19.47, 14.45], [1.72, 11.41, 14.68], [5.4, 16.85, 14.68], [0.46, 15.84, 15.13], [6.66, 21.27, 15.13], [1.19, 14.53, 15.67], [5.93, 19.97, 15.67], [4.5, 14.53, 15.67], [2.62, 19.97, 15.67], [6.66, 18.66, 16.21], [0.46, 13.22, 16.21], [5.4, 12.21, 16.66], [1.72, 17.65, 16.66], [4.91, 20.47, 16.9], [2.21, 15.03, 16.9], [3.86, 15.13, 17.1], [3.26, 20.57, 17.1], [4.22, 16.69, 17.13], [2.9, 11.25, 17.13], [4.24, 14.07, 18.22], [2.88, 19.51, 18.22], [5.34, 18.38, 18.53], [1.78, 12.94, 18.53], [6.44, 11.8, 18.84], [0.68, 17.24, 18.84], [6.46, 20.06, 19.94], [0.66, 14.62, 19.94], [6.82, 21.62, 19.97], [0.3, 16.18, 19.97], [5.77, 16.28, 20.17], [1.35, 21.72, 20.17], [5.28, 13.66, 20.4], [1.84, 19.1, 20.4], [4.02, 18.09, 20.85], [3.1, 12.65, 20.85], [4.75, 16.78, 21.39], [2.37, 11.34, 21.39], [0.94, 16.78, 21.39], [6.18, 11.34, 21.39], [3.1, 20.92, 21.93], [4.02, 15.48, 21.93], [1.84, 14.46, 22.38], [5.28, 19.9, 22.38], [1.35, 11.84, 22.62], [5.77, 17.28, 22.62], [0.3, 17.39, 22.81], [6.82, 11.95, 22.81], [0.66, 18.94, 22.84], [6.46, 13.5, 22.84], [0.68, 16.32, 23.94], [6.44, 10.88, 23.94], [1.78, 20.63, 24.25], [5.34, 15.19, 24.25], [2.82, 14.12, 24.69], [4.2, 19.64, 24.55], [2.74, 11.53, 25.74], [4.39, 17.01, 25.48], [3.19, 13.05, 25.82], [3.92, 18.52, 25.63], [2.26, 18.53, 25.89], [4.84, 13.13, 25.99], [1.7, 15.96, 26.03], [5.46, 21.43, 26.18], [0.51, 20.3, 26.64], [6.61, 14.95, 26.6], [1.3, 19.02, 27.16], [5.92, 13.63, 27.19], [4.58, 19.06, 27.07], [2.59, 13.63, 27.31], [6.78, 12.35, 27.54], [0.63, 17.69, 27.74], [5.54, 16.85, 27.88], [1.71, 11.26, 28.1], [4.9, 14.16, 28.42], [2.32, 19.52, 28.36], [3.97, 19.72, 28.49], [3.33, 14.6, 28.43], [4.23, 21.27, 28.43], [3.21, 16.13, 27.97], [4.38, 18.62, 29.6], [2.58, 14.61, 29.87], [2.21, 17.33, 29.84], [5.54, 4.85, 48.41], [3.4, 3.56, 47.76], [6.03, 7.3, 47.55], [0.79, 8.51, 48.73], [1.85, 4.88, 46.25], [1.47, 7.53, 46.46], [6.58, 3.79, 46.28], [4.07, 8.39, 46.23], [0.62, 8.47, 44.18], [5.36, 7.44, 44.2], [3.02, 3.9, 44.13], [5.46, 4.83, 44.1], [4.26, 8.46, 42.06], [6.57, 3.83, 42.01], [1.83, 7.49, 42.04], [1.82, 4.82, 41.98], [5.38, 4.82, 39.94], [3.01, 3.83, 39.91], [5.39, 7.49, 39.89], [0.7, 8.46, 39.86], [1.89, 4.84, 37.81], [1.82, 7.46, 37.77], [6.58, 3.87, 37.79], [4.2, 8.44, 37.74], [0.61, 8.45, 35.74], [5.36, 7.47, 35.65], [3.02, 3.87, 35.63], [5.44, 4.89, 35.63], [4.22, 8.46, 33.58], [6.53, 4.16, 33.44], [1.79, 7.54, 33.58], [1.88, 4.83, 33.43], [5.54, 4.99, 31.21], [1.17, 11.07, 32.11], [5.3, 7.58, 31.32], [0.62, 8.62, 31.48], [0.8, 19.36, 48.41], [5.77, 18.07, 47.76], [1.29, 0.04, 47.55], [3.16, 1.25, 48.73], [4.22, 19.39, 46.25], [3.85, 0.28, 46.46], [1.83, 18.3, 46.28], [6.44, 1.14, 46.23], [2.99, 1.22, 44.18], [0.62, 0.19, 44.2], [5.4, 18.4, 44.13], [0.71, 19.33, 44.1], [6.63, 1.21, 42.06], [1.82, 18.33, 42.01], [4.2, 0.24, 42.04], [4.2, 19.32, 41.98], [0.64, 19.32, 39.94], [5.38, 18.33, 39.91], [0.64, 0.24, 39.89], [3.07, 1.21, 39.86], [4.26, 19.34, 37.81], [4.2, 0.2, 37.77], [1.83, 18.37, 37.79], [6.57, 1.19, 37.74], [2.98, 1.18, 35.74], [0.6, 0.21, 35.54], [5.37, 18.32, 35.66], [0.67, 19.33, 35.6], [6.49, 1.49, 33.66], [1.69, 18.38, 33.38], [4.24, 0.14, 33.67], [4.12, 19.26, 33.55], [0.39, 19.49, 31.42], [3.27, 3.64, 31.61], [0.99, 21.7, 32.46], [3.12, 1.02, 31.53], [3.17, 12.11, 48.41], [1.02, 10.82, 47.76], [3.66, 14.55, 47.55], [5.53, 15.76, 48.73], [6.6, 12.13, 46.25], [6.22, 14.78, 46.46], [4.21, 11.05, 46.28], [1.69, 15.64, 46.23], [5.37, 15.72, 44.18], [2.99, 14.69, 44.2], [0.65, 11.15, 44.13], [3.08, 12.08, 44.1], [1.89, 15.72, 42.06], [4.2, 11.08, 42.01], [6.58, 14.75, 42.04], [6.57, 12.07, 41.98], [3.01, 12.07, 39.94], [0.64, 11.08, 39.91], [3.02, 14.75, 39.89], [5.45, 15.72, 39.86], [6.63, 12.09, 37.81], [6.57, 14.71, 37.77], [4.2, 11.12, 37.79], [1.82, 15.7, 37.74], [5.42, 15.66, 35.69], [3.0, 14.77, 35.61], [0.65, 11.14, 35.64], [3.06, 12.14, 35.64], [1.98, 15.7, 33.39], [4.11, 11.03, 33.6], [6.65, 14.78, 33.53], [6.52, 12.1, 33.54], [3.39, 11.73, 31.27], [5.21, 18.35, 31.43], [3.24, 14.26, 31.46], [5.5, 15.73, 31.39]], "largest_force_eV_per_A": 0.07}, "notes_on_the_results": {"warnings": ["SrSiO₃'s bare levels, and so the dipole, are those of its partly filled plane, and may be far from a real surface's. So may the line-up, where the crystals hardly bond.", "The joined cell has rearranged, moving an atom of O in SrSiO₃ by 1.5 Å, and another search could end elsewhere."]}, "run_times": ["structure search with the learned potential PET-MAD and D3 (348 atoms): 1,146 s on 16 vCPUs (Intel Xeon).", "r²SCAN+rVV10 potentials and edges of a bulk crystal in our DFT code, 2 runs (8 to 30 atoms): 8 to 16 s each on 16 vCPUs (AMD EPYC).", "HSE06 band edges of a bulk crystal in our DFT code (30 atoms): 9 s on 60 vCPUs (AMD EPYC).", "HSE06 band edges of a bulk crystal in our DFT code (8 atoms): 17 s on 16 vCPUs (AMD EPYC).", "r²SCAN+rVV10 relaxation of a slab in our DFT code, 3 runs (108 to 348 atoms): 277 to 3,218 s each on 16 vCPUs (AMD EPYC, Intel Xeon).", "r²SCAN+rVV10 single point of a slab in our DFT code (348 atoms): 923 s on 60 vCPUs (Intel Xeon).", "r²SCAN+rVV10 single point of a slab in our DFT code, 2 runs (108 to 240 atoms): 132 to 302 s each on 16 vCPUs (AMD EPYC, Intel Xeon)."]}